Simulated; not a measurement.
{"series": "added X (19.1 per nm², or 2 for each (1×1) cell of the unreconstructed face), on bare ZrN(100)", "what_changes": "the halogen X", "about": "These values are gathered from the members' own records, and the series may have further members that aren't given here. A pair of members is compared in the methods that have both. The methods disagree on it if two put it in opposite orders, each by more than any stated margin, and it's otherwise too close to tell if one is within that margin. Signs are counted likewise. A percentage is null where the mean size is within the margin. Agreement between methods doesn't show that they're right.", "quantities": [{"quantity": "the mean energy of 1/2 X₂(g) → X(surface), in eV", "methods_and_checks": ["r²SCAN+rVV10, on the lowest structures that a search on learned potentials and DFT's relaxations found. A mean or a change counts from the starting surface. RPBE and rev-vdW-DF2 are single points on the r²SCAN+rVV10 structures and lattice, and of those only rev-vdW-DF2 has dispersion. The cell keeps the untreated lattice, so a modified layer can be strained. Energies have no zero-point, thermal or spin–orbit terms, and none is a barrier. These values haven't been checked against measurements."], "members": [{"member": "F", "note": "Back bonds broken in the cell: 17. Added atoms that lie beneath a neighbour: 1. Atoms other than H, N, O, S and halogens that lie over 1.2 Å from the starting places that they best match: 4 Zr (up to 3.0 Å; 2 lifted by over 1.5 Å, and at most 2.4). Its own record lists a doubt.", "r²SCAN+rVV10": -4.58, "RPBE": -3.91, "rev-vdW-DF2": -4.19}, {"member": "Cl", "note": "Back bonds broken in the cell: 32. Added atoms that lie beneath a neighbour: 8. Atoms other than H, N, O, S and halogens that lie over 1.2 Å from the starting places that they best match: 16 Zr (up to 3.3 Å; 16 lifted by over 1.5 Å, and at most 2.9). With so many moved, another matching of the atoms could give far fewer broken and new bonds. The added atoms have parted a group of 32 of its own atoms from the rest, so which atom came from where is unsure. Its own record lists a doubt.", "r²SCAN+rVV10": -2.5, "RPBE": -1.74, "rev-vdW-DF2": -2.12}], "agreement": {"margin": 0.03, "all methods": {"on_each_member's_sign": {"agree": 2, "disagree": 0}, "on_each_pair's_order": {"agree": 1, "disagree": 0}}, "RPBE against r²SCAN+rVV10": {"on_each_member's_sign": {"agree": 2, "disagree": 0}, "on_each_pair's_order": {"agree": 1, "disagree": 0}, "mean_difference": 0.715, "mean_absolute_difference_as_percent_of_the_mean_size": 20.2, "mean_absolute_difference_in_changes_between_members_as_percent_of_their_mean_size": 4.3}, "rev-vdW-DF2 against r²SCAN+rVV10": {"on_each_member's_sign": {"agree": 2, "disagree": 0}, "on_each_pair's_order": {"agree": 1, "disagree": 0}, "mean_difference": 0.385, "mean_absolute_difference_as_percent_of_the_mean_size": 10.9, "mean_absolute_difference_in_changes_between_members_as_percent_of_their_mean_size": 0.5}}}, {"quantity": "the change of the work function, in eV", "methods_and_checks": ["r²SCAN+rVV10, on the lowest structures that a search on learned potentials and DFT's relaxations found. A mean or a change counts from the starting surface. RPBE and rev-vdW-DF2 are single points on the r²SCAN+rVV10 structures and lattice, and of those only rev-vdW-DF2 has dispersion. The cell keeps the untreated lattice, so a modified layer can be strained. Energies have no zero-point, thermal or spin–orbit terms, and none is a barrier. These values haven't been checked against measurements. A rebuilt layer's shift of levels depends on the structure that its search ended in, which all the methods share. In 76 such layers a second search moved it by a mean 22% (0.24 eV) in r²SCAN+rVV10, and by up to 2 eV, with a change of sign. It moved 78 plain overlayers' shifts by a mean 4%, and seven of those by 0.05 to 0.5 eV."], "members": [{"member": "F", "note": "Its own record lists a doubt.", "r²SCAN+rVV10": 4.35, "RPBE": 4.25, "rev-vdW-DF2": 4.03}, {"member": "Cl", "note": "Its own record lists a doubt.", "r²SCAN+rVV10": 2.14, "RPBE": 2.19, "rev-vdW-DF2": 1.91}], "agreement": {"margin": 0.03, "all methods": {"on_each_member's_sign": {"agree": 2, "disagree": 0}, "on_each_pair's_order": {"agree": 1, "disagree": 0}}, "RPBE against r²SCAN+rVV10": {"on_each_member's_sign": {"agree": 2, "disagree": 0}, "on_each_pair's_order": {"agree": 1, "disagree": 0}, "mean_difference": -0.025, "mean_absolute_difference_as_percent_of_the_mean_size": 2.3, "mean_absolute_difference_in_changes_between_members_as_percent_of_their_mean_size": 6.8}, "rev-vdW-DF2 against r²SCAN+rVV10": {"on_each_member's_sign": {"agree": 2, "disagree": 0}, "on_each_pair's_order": {"agree": 1, "disagree": 0}, "mean_difference": -0.275, "mean_absolute_difference_as_percent_of_the_mean_size": 8.5, "mean_absolute_difference_in_changes_between_members_as_percent_of_their_mean_size": 4.1}}}, {"quantity": "the energy to take off ZrX₄(g), in eV", "methods_and_checks": ["r²SCAN+rVV10. Each value is one local removal from the lowest structure that a search found, with ligands from within 5 Å. What stays behind was only relaxed, so a value is an upper bound, and can jump by several eV between members with the atom that was within reach and how well its hole heals. All the methods share those structures, so their agreement doesn't make such a jump a trend in etching. None has been checked against a measurement. RPBE and rev-vdW-DF2 are single points on the r²SCAN+rVV10 structures and lattice, and of those only rev-vdW-DF2 has dispersion. The cell keeps the untreated lattice, so a modified layer can be strained. Energies have no zero-point, thermal or spin–orbit terms, and none is a barrier."], "members": [{"member": "F", "note": "Bonds cut: 6 Zr–F and 1 Zr–N. It had 4 of its 4 ligands, but by the net change it left 1 of those behind, and took 1 from other atoms. Its own record lists a doubt.", "r²SCAN+rVV10": 3.1, "RPBE": -0.04, "rev-vdW-DF2": 2.21}, {"member": "Cl", "note": "Bonds cut: 9 Zr–Cl and 4 Zr–N. It had 3 of its 4 ligands, and took 1 from other atoms. Its own record lists a doubt.", "r²SCAN+rVV10": 8.31, "RPBE": 4.19, "rev-vdW-DF2": 7.55}], "agreement": {"margin": 0.03, "all methods": {"on_each_member's_sign": {"agree": 1, "disagree": 1}, "on_each_pair's_order": {"agree": 1, "disagree": 0}}, "RPBE against r²SCAN+rVV10": {"on_each_member's_sign": {"agree": 1, "disagree": 1}, "on_each_pair's_order": {"agree": 1, "disagree": 0}, "mean_difference": -3.63, "mean_absolute_difference_as_percent_of_the_mean_size": 63.6, "mean_absolute_difference_in_changes_between_members_as_percent_of_their_mean_size": 18.8}, "rev-vdW-DF2 against r²SCAN+rVV10": {"on_each_member's_sign": {"agree": 2, "disagree": 0}, "on_each_pair's_order": {"agree": 1, "disagree": 0}, "mean_difference": -0.825, "mean_absolute_difference_as_percent_of_the_mean_size": 14.5, "mean_absolute_difference_in_changes_between_members_as_percent_of_their_mean_size": 2.5}}}]}